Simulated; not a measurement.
{"reaction": "Co(CH2CHCH2)(CO)3 + Si2Cl6 → Co(SiCl3)(CO)3 + SiCl3CH2CHCH2", "what": "Silylation in the gas: CH2CHCH2 on Co changes places with SiCl3 on the Si of Si2Cl6.", "abbreviations": {"CH2CHCH2": "allyl"}, "about": "One reaction of two uncharged molecules in the gas. The first is a precursor for atomic layer or chemical vapour deposition, a fragment of one or the product of its earlier exchanges, and the other a co-reactant, etchant, by-product or radical that it may meet. Such reactions run where doses overlap, and are only analogues of those on a surface. The reaction was listed by rule, so the same pair may react faster in another way, and its molecules may never have been made. Each is taken as a monomer, though some, such as BH3 and many of Al's, dimerise. Formulas show which atoms are joined, and no multiple bonds.", "method": {"program": "PySCF 2.15.1, in Gaussian basis sets with density fitting. Elements beyond Kr have scalar-relativistic core potentials, and lighter ones no relativity.", "search": "The learned potential OrbMol-v2 searched each molecule's shapes, conformers and spins. It sought the path from random guesses with the bonds half made, and by drawing the free molecules together, and followed each saddle down on both sides. Isomers of one complex are taken to interconvert freely.", "structures": "The lowest few forms of each molecule and the lowest path's saddles were relaxed in ωB97X-D3(BJ), in def2-TZVP with def2-SVP on C and H. So were that path's intermediates, and the reactants' complex and the deepest one where the potential binds them by over 34 kJ/mol, in one whole spin. That functional also gave the harmonic vibrations (by finite differences), the dipoles, the Mayer bond orders and the Hirshfeld charges, whose free atoms are spherical, spin-restricted Hartree–Fock ones.", "energies": "Single points on those structures in def2-TZVPD, with no counterpoise correction. ωB97M-V is the main method, and each molecule has the spin that is lowest in it. Open shells are unrestricted, and so is a singlet saddle, pair's complex or molecule with a partly filled d shell, where ωB97X-D3(BJ) finds that lower. Those states were tested for stability only in that functional, from which the others start. The d⁰ molecules of Cr, Ru and Os were tested too, unless a doubt says otherwise, but are taken as open shells only where all four functionals prefer that by 8 kJ/mol or more, since exact exchange favours it. Other singlet molecules are restricted and untested. r²SCAN has no exact exchange, and usually puts barriers too low. Spin–orbit coupling is left out, but for the levels of free O, OH and halogen atoms, which are from separate first-order PBE0 runs in our DFT code.", "CCSD(T)": "On restricted Hartree–Fock orbitals with a frozen core, in def2-TZVPP, plus MP2's change on going to def2-QZVPP. It isn't extrapolated to a complete basis. Transition metals' outer s and p shells, and the d shells of Ga to Br and In to I, are correlated in these valence bases with no counterpoise correction, which overbinds their saddles and complexes (by up to 26 kJ/mol, or 39%, in a few tests in MP2).", "thermal_terms": "Ideal gases at 1 bar, of rigid rotors with unscaled harmonic vibrations, each in one conformer. The entropy of modes under about 100 cm⁻¹ is damped by Grimme's formula. All the methods share these terms.", "rates": "Transition-state theory from the free reactants over each saddle, with Eckart's tunnelling. That is in series with their meeting, as hard spheres 5 Å across, and with the products' parting, by detailed balance with such a meeting (or for a single product, with its falling apart at kT/h). They're forward rates, in the limit of high pressure, with any complex in a steady state. An error of 10 kJ/mol changes one eightfold at 300 °C. The shared entropies' error can be tenfold too, and isn't in the spread."}, "known_errors": ["Against measurements on small molecules, ωB97M-V missed three of our five marks. Its reaction enthalpies are off by 7 kJ/mol on average (8%) in 27 cases with no transition metal, which passed, and by 20 (24%) in 14 with one, which missed. Its 16 rates of abstraction are off threefold on average, which passed. Its 12 other rates are off twentyfold, and their changes between like cases by 106%, which missed. The worst are its only two of transition metals: Ti(NMe2)4 with NH3 is ten million times too slow, for no known reason, and Fe(CO)4 with H2, which changes spin, 20,000 times too fast. Its 20 activation energies are off by 7 kJ/mol (42%), which missed. In that order CCSD(T), which lacks that Ti case, is off by 6%, 16%, elevenfold, eightfold and 21%. Four more cases have no calculated rate. Nearly all the rates are of silanes and germanes, and none is of Mo, W, Ru, Rh or Ir, nor of an exchange between centres, a silylation, an addition to an oxo or a transfer of O.", "In 47 random cases with a rate, most of them small, a separate search from other random starts gave one over ten times higher in 1 (2%), by 300,000 times, and over ten times lower in 2.", "DFT refines only the potential's lowest saddle for a stage, unless that fails. "], "molecules": {"Co(CH2CHCH2)(CO)3": {"spin": "singlet", "reacting_bonds": ["Co–C 1.99 Å, order 0.48; summed over that group's 3 donor atoms, 1.93"], "charges_e": ["Co -0.02"], "dipole_D": 1.75, "symmetry_number": 1}, "Si2Cl6": {"spin": "singlet", "reacting_bonds": ["Si–Si 2.31 Å, order 0.90"], "charges_e": ["Si +0.24"], "dipole_D": 0.0, "symmetry_number": 6}, "Co(SiCl3)(CO)3": {"spin": "singlet", "other_spins_over_it_kJ_mol": {"triplet": {"ωB97M-V": 14.6, "PW6B95-D3(BJ)": 20.1, "PBE0-D3(BJ)": 21.2, "r²SCAN-D4": 61.7}}, "reacting_bonds": ["Co–Si 2.15 Å, order 0.94"], "charges_e": ["Co -0.11"], "dipole_D": 1.16, "symmetry_number": 1}, "SiCl3CH2CHCH2": {"spin": "singlet", "reacting_bonds": ["Si–C 1.85 Å, order 1.10"], "charges_e": ["Si +0.36"], "dipole_D": 1.86, "symmetry_number": 1}}, "reaction_enthalpy_at_298_K_kJ_mol": {"ωB97M-V": -11.1, "PW6B95-D3(BJ)": -4.5, "PBE0-D3(BJ)": 0.1, "r²SCAN-D4": 7.5, "CCSD(T)": 11.2, "range": "22.3 kJ/mol, of values near zero", "signs": "differ"}, "of_which_zero_point_kJ_mol": -2.1, "reaction_entropy_at_298_K_J_mol_K": 29.1, "ωB97M-V_reaction_free_energy_at_1_bar_kJ_mol": {"100 °C": -21.9, "200 °C": -24.9, "300 °C": -27.8, "400 °C": -30.7}, "paths": [{"whole_spin": "singlet", "tries": 240, "path": "The lowest found. A lower one may exist.", "stages": [{"imaginary_mode_cm-1": "92i", "enthalpy_over_the_free_reactants_at_298_K_kJ_mol": {"ωB97M-V": 147.6, "PW6B95-D3(BJ)": 136.8, "PBE0-D3(BJ)": 160.6, "r²SCAN-D4": 202.6, "range": "65.8 kJ/mol, 41% of their mean size", "signs": "agree"}, "of_which_zero_point_kJ_mol": 3.9, "entropy_at_298_K_J_mol_K": -212.7, "parting": ["Co–C 2.20 Å, order 0.52; summed over that group's 3 donor atoms, 1.09", "Si–Si 2.47 Å, order 0.70"], "forming": ["Co–Si 2.76 Å, order 0.22", "Si–C 1.90 Å, order 1.03"], "other_bonds_between_the_two": ["Co–Si 2.95 Å, order 0.13"], "charge_on_the_first_reactants_atoms_e": 0.44, "structure_Å": "Co 0.00 0.00 0.00; C -2.25 1.14 -1.50; H -3.06 0.99 -2.24; H -2.45 2.04 -0.92; C -2.13 -0.07 -0.63; H -2.24 -1.02 -1.16; C -2.07 -0.10 0.74; H -2.12 -1.05 1.28; H -2.26 0.80 1.33; C -0.01 -1.75 -0.59; O -0.04 -2.85 -0.84; C -0.01 1.65 0.83; O -0.01 2.56 1.50; C 1.46 -0.41 1.00; O 2.31 -0.71 1.68; Cl -0.12 3.33 -1.69; Si -0.67 1.37 -2.52; Cl -0.66 -0.66 -3.38; Cl -1.15 2.21 -4.36; Si 1.69 0.88 -1.99; Cl 2.57 -0.99 -2.00; Cl 2.27 1.65 -3.80; Cl 2.80 1.95 -0.61"}], "lowest_complexes_found": [{"what": "the products' complex", "enthalpy_over_the_free_reactants_at_298_K_kJ_mol": {"ωB97M-V": -112.8, "PW6B95-D3(BJ)": -93.6, "PBE0-D3(BJ)": -103.2, "r²SCAN-D4": -97.8, "range": "19.2 kJ/mol, 19% of their mean size", "signs": "agree"}, "entropy_at_298_K_J_mol_K": -186.9, "parting": ["Co–C 2.10 Å, order 0.59; summed over that group's 3 donor atoms, 1.16", "Si–Si 5.58 Å, order 0.00"], "forming": ["Co–Si 2.24 Å, order 0.86", "Si–C 1.86 Å, order 1.09"], "charge_on_the_first_reactants_atoms_e": 0.06}]}], "rates": {"°C": [100, 200, 300, 400], "log10_rate_constant_cm3_per_molecule_and_s": {"ωB97M-V": [-38.1, -33.5, -30.4, -28.2], "PW6B95-D3(BJ)": [-36.6, -32.3, -29.4, -27.4], "PBE0-D3(BJ)": [-39.9, -34.9, -31.6, -29.2], "r²SCAN-D4": [-45.8, -39.6, -35.4, -32.5], "range": [9.2, 7.3, 6.0, 5.1]}, "ωB97M-V_log10_chance_per_collision": [-28.5, -23.9, -20.8, -18.7], "ωB97M-V_limited_at_300_°C_by": "a saddle", "ωB97M-V_tunnelling_factor_at_the_highest_saddle": [1.0, 1.0, 1.0, 1.0]}, "doubts": ["Some of these results are doubtful; see the notes after them."], "notes_on_the_results": {"doubts": ["CCSD(T) is unsure for Co(CH2CHCH2)(CO)3, whose T1 diagnostic is 0.052.", "CCSD(T) is unsure for Co(SiCl3)(CO)3, whose T1 diagnostic is 0.051.", "On the potential the singlet saddle's descent towards the reactants stops in a strained form, about 107 kJ/mol over them. The way between the two wasn't sought, so the barrier may be higher.", "In the product an atom bridges the metal and a Si (Si–Cl 2.10 Å, order 1.01), which its formula doesn't show."]}, "run_times": ["search over shapes, conformers and spins, with the learned potential OrbMol-v2, 4 runs (8 to 15 atoms): 23 to 78 s each on 4 vCPUs (AMD EPYC, Intel Xeon).", "ωB97X-D3(BJ) relaxations and vibrations, and single points in four functionals, in PySCF, 3 runs (8 to 15 atoms): 479 to 2,497 s each on 8 vCPUs (AMD EPYC).", "ωB97X-D3(BJ) relaxations and vibrations, and single points in four functionals, in PySCF (11 atoms): 3,684 s on 16 vCPUs (Intel Xeon).", "search for a reaction's path, with the learned potential OrbMol-v2, 2 runs (23 atoms): 1,084 to 2,367 s each on 16 vCPUs (AMD EPYC).", "ωB97X-D3(BJ) saddle search and vibrations, and single points in four functionals, in PySCF (23 atoms): 9,940 s on 32 vCPUs (AMD EPYC).", "ωB97X-D3(BJ) relaxation of a complex, its vibrations, and single points in four functionals, in PySCF (23 atoms): 10,907 s on 32 vCPUs (AMD EPYC).", "CCSD(T) in a triple-zeta basis, and MP2 in that and a quadruple-zeta one, in PySCF, 2 runs (11 to 15 atoms): 4,518 to 5,724 s each on 32 vCPUs (AMD EPYC).", "CCSD(T) in a triple-zeta basis, and MP2 in that and a quadruple-zeta one, in PySCF, 2 runs (8 to 12 atoms): 1,025 to 1,452 s each on 16 vCPUs (AMD EPYC)."]}